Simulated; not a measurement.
{"series": "Thermal ALD from Ti(N(CH3)2)3Cp and Al(CH3)3 and then H2", "what_changes": "the film or its face", "about": "These values are gathered from the members' own records, and the series may have further members that aren't given here. A pair of members is compared in the methods that have both. The methods disagree on it if two put it in opposite orders, each by more than any stated margin, and it's otherwise too close to tell if one is within that margin. Signs are counted likewise. A percentage is null where the mean size is within the margin. Agreement between methods doesn't show that they're right.", "quantities": [{"quantity": "the lowest temperature at which one dose of the precursor by itself leaves a C atom a nm² in broken ligands, in K", "methods_and_checks": ["Our own mean-field simulations of thermal ALD on one face of the film, every 25 °C from 50 to 650 °C, with rate constants from plane-wave DFT: rev-vdW-DF2's structures and vibrations, and each functional's single points. Doses are 10 Pa of the precursor for 2 s and 100 Pa of each co-reactant for 10 s. optB88-vdW is close kin to rev-vdW-DF2, and RPBE has no dispersion, which can give a molecule a false barrier to landing. The model has only the film's own surface and buries free carbon only where a quantity says so, so it can miss the decomposition that ends a real window. It assumes that by-products never return, so that an uphill cycle can run, that a dose of Si or B limits itself, and that just one layer of a compound film can react in a cycle, and mixes freely. It also assumes that H and a co-reactant's own species don't crowd the precursor's, though in DFT's layers they do. Many windows rest on that, so a note gives rev-vdW-DF2's value with shared crowding where it differs. Each cycle has its own list of steps, whose choice can change a carbon-bearing precursor's growth hundreds of times, and decide whether there is any. A full layer can jam, since a step's products need their whole size in it, which can give a false lack of growth. Growth can be very sensitive to those sizes: making one residue 7% smaller cut one cycle's a hundredfold, and giving fragments that differ only in H their own sizes, in place of one, moved some onsets by over 200 K, in several functionals alike. Growth counts as the film's where it's near its composition, the precursor doesn't go on depositing with its residues, and no one foreign solid stays favoured, with over one atom a nm² of its foreign elements on the face, through all the doses (in unlimited growth, the precursor's) of the last cycle, or of most of the last ones where they swing. One usually is after some dose, so a real film may be impure. Growth doesn't count as self-limited where a longer dose of the precursor, or of a co-reactant with Al or Zn, was found to raise the deposit steeply, to several layers. All four functionals put every checked deposition from a halide, a carbonyl or RuO4 too far uphill, by about half of its enthalpy's mean size, so a lack of growth, or etching, may be false even where they agree. This model missed our pass mark against published processes (70% of each outcome right, and temperatures within 50 K, better than guessing their median and 75% in order). So did an earlier version, whose cases guided its changes. It ran at its own doses, on flat faces, and is fitted to no case, but wasn't built blind to any. Growth counted, self-limited or not, at any temperature that the paper tried, unless one foreign solid stayed favoured. The figures are rev-vdW-DF2's. Its new cases are too few for a pass. Of 6 processes that grew the metal, it grew it in 3, but all of those are just old cases with one more dose. In 6 that grew an oxide or a nitride, it grew no metal, but nothing else either. For 7 precursors, its temperatures of decomposition were a mean 219 K from the published ones (42% of the absolute temperature; +162 K with its sign), or 120 K (23%; +40 K) if their carbon can become graphite, against 85 K for guessing their median. Many of the published ones are only upper bounds, and one is disputed. On the old cases, which are no test of the changes, it grew the metal in 19 of the 24 that did (RPBE in 4, and rev-vdW-DF2 in 2 if every adsorbate crowds every other), and wrongly in 3 of the 11 that didn't. It was off by 78 K (16%; +58 K) in 18 lowest reported temperatures of growth, against 47 K for guessing, and by 267 K (50%; +255 K) in 8 of decomposition, or 126 K (24%; +37 K) with graphite, against 86 K. Temperatures outside 50 to 650 °C count as those ends, and without graphite 9 of the 15 precursors didn't decompose below 650 °C. Most of the processes that grew the metal burn the ligands of Ru, Rh or Ir, and none confirms the model's growth from a chloride, or of a silicide or an aluminide. The model also missed our pass mark on published processes for Co, Cu, Ni, Pt, W and four nitrides, with no silicide or aluminide among them. They were listed beforehand, but the model was then changed after runs on closely related cycles, and a few weren't calculated. In rev-vdW-DF2 it grew the metal in 13 of 15 that did (7 if every adsorbate crowds every other, and 4 in RPBE), though two of those were only a Cu precursor's own decomposition. The count stayed at 13 until more of nitrogen's steps were added, which made it 14, but that came after these results had been seen, so the gain is no test. It grew the metal in just 2 of 12 more that had been set aside as poorer tests. It grew a conducting nitride in 2 of 10 that did, and only from 450 °C. Of 28 that gave an oxide, another nitride or nothing, it wrongly grew the conductor in 11 (4 with that crowding), and nothing in 14. With O₂ or O₃ as the only co-reactant, all 12 processes of Co, Cu, Ni and W really gave oxides, but it gave the metal in 7. It was off by a mean 122 K (23% of the absolute temperature; +89 K with its sign) in 11 lowest reported temperatures of growth, most of all on the nitrides, against 79 K for guessing their median. In 11 temperatures of decomposition, many only bounds and none on Cu or Ni, it was off by 264 K (51%; +264 K), or 135 K (26%; +84 K) with graphite, against 66 K. Those figures count as 650 °C the 2 that didn't grow below that, and the 7 that didn't decompose (1 with graphite)."], "members": [{"member": "Al₃Ti(110)", "note": "None up to 923 K in RPBE. The precursor's carbon has no sink in the model's main runs, so any that stays shuts the face, and limits the growth by assumption. A lack of deposition by the precursor alone, or a window's upper end, is therefore no sign that it's stable. In the other limit, if its carbon can also become graphite with no barrier, which may be too easy, the precursor alone still stops up to 650 °C in rev-vdW-DF2. Other residues, or fragments that don't reach bare C, can still shut the face, so that is no sign of stability either. Near or below the simulated amounts of C*, DFT's layers rebuild the face or react, so their saturation is unsure, and a real face may go on reacting.", "rev-vdW-DF2": 398.0, "r²SCAN+rVV10": 423.0, "optB88-vdW": 423.0}, {"member": "γ-TiAl(110)", "note": "None up to 923 K in RPBE. Perhaps lower in rev-vdW-DF2 and r²SCAN+rVV10. With shared crowding, 348 K. The precursor's carbon has no sink in the model's main runs, so any that stays shuts the face, and limits the growth by assumption. A lack of deposition by the precursor alone, or a window's upper end, is therefore no sign that it's stable. In the other limit, if its carbon can also become graphite with no barrier, which may be too easy, the precursor alone still stops up to 650 °C in rev-vdW-DF2. Other residues, or fragments that don't reach bare C, can still shut the face, so that is no sign of stability either. Near or below the simulated amounts of C*, DFT's layers rebuild the face or react, so their saturation is unsure, and a real face may go on reacting.", "rev-vdW-DF2": 323.0, "r²SCAN+rVV10": 323.0, "optB88-vdW": 348.0}], "agreement": {"margin": 25.0, "all methods": {"on_each_member's_sign": {"agree": 2, "disagree": 0}, "on_each_pair's_order": {"agree": 1, "disagree": 0}}, "r²SCAN+rVV10 against rev-vdW-DF2": {"on_each_member's_sign": {"agree": 2, "disagree": 0}, "on_each_pair's_order": {"agree": 1, "disagree": 0}, "mean_difference": 12.5, "mean_absolute_difference_as_percent_of_the_mean_size": 3.5, "mean_absolute_difference_in_changes_between_members_as_percent_of_their_mean_size": 33.3}, "optB88-vdW against rev-vdW-DF2": {"on_each_member's_sign": {"agree": 2, "disagree": 0}, "on_each_pair's_order": {"agree": 1, "disagree": 0}, "mean_difference": 25.0, "mean_absolute_difference_as_percent_of_the_mean_size": 6.9, "mean_absolute_difference_in_changes_between_members_as_percent_of_their_mean_size": 0.0}}}, {"quantity": "the width of the film's window of self-limited growth up to 400 °C, in K (25 for each temperature in it)", "methods_and_checks": ["Our own mean-field simulations of thermal ALD on one face of the film, every 25 °C from 50 to 650 °C, with rate constants from plane-wave DFT: rev-vdW-DF2's structures and vibrations, and each functional's single points. Doses are 10 Pa of the precursor for 2 s and 100 Pa of each co-reactant for 10 s. optB88-vdW is close kin to rev-vdW-DF2, and RPBE has no dispersion, which can give a molecule a false barrier to landing. The model has only the film's own surface and buries free carbon only where a quantity says so, so it can miss the decomposition that ends a real window. It assumes that by-products never return, so that an uphill cycle can run, that a dose of Si or B limits itself, and that just one layer of a compound film can react in a cycle, and mixes freely. It also assumes that H and a co-reactant's own species don't crowd the precursor's, though in DFT's layers they do. Many windows rest on that, so a note gives rev-vdW-DF2's value with shared crowding where it differs. Each cycle has its own list of steps, whose choice can change a carbon-bearing precursor's growth hundreds of times, and decide whether there is any. A full layer can jam, since a step's products need their whole size in it, which can give a false lack of growth. Growth can be very sensitive to those sizes: making one residue 7% smaller cut one cycle's a hundredfold, and giving fragments that differ only in H their own sizes, in place of one, moved some onsets by over 200 K, in several functionals alike. Growth counts as the film's where it's near its composition, the precursor doesn't go on depositing with its residues, and no one foreign solid stays favoured, with over one atom a nm² of its foreign elements on the face, through all the doses (in unlimited growth, the precursor's) of the last cycle, or of most of the last ones where they swing. One usually is after some dose, so a real film may be impure. Growth doesn't count as self-limited where a longer dose of the precursor, or of a co-reactant with Al or Zn, was found to raise the deposit steeply, to several layers. All four functionals put every checked deposition from a halide, a carbonyl or RuO4 too far uphill, by about half of its enthalpy's mean size, so a lack of growth, or etching, may be false even where they agree. This model missed our pass mark against published processes (70% of each outcome right, and temperatures within 50 K, better than guessing their median and 75% in order). So did an earlier version, whose cases guided its changes. It ran at its own doses, on flat faces, and is fitted to no case, but wasn't built blind to any. Growth counted, self-limited or not, at any temperature that the paper tried, unless one foreign solid stayed favoured. The figures are rev-vdW-DF2's. Its new cases are too few for a pass. Of 6 processes that grew the metal, it grew it in 3, but all of those are just old cases with one more dose. In 6 that grew an oxide or a nitride, it grew no metal, but nothing else either. For 7 precursors, its temperatures of decomposition were a mean 219 K from the published ones (42% of the absolute temperature; +162 K with its sign), or 120 K (23%; +40 K) if their carbon can become graphite, against 85 K for guessing their median. Many of the published ones are only upper bounds, and one is disputed. On the old cases, which are no test of the changes, it grew the metal in 19 of the 24 that did (RPBE in 4, and rev-vdW-DF2 in 2 if every adsorbate crowds every other), and wrongly in 3 of the 11 that didn't. It was off by 78 K (16%; +58 K) in 18 lowest reported temperatures of growth, against 47 K for guessing, and by 267 K (50%; +255 K) in 8 of decomposition, or 126 K (24%; +37 K) with graphite, against 86 K. Temperatures outside 50 to 650 °C count as those ends, and without graphite 9 of the 15 precursors didn't decompose below 650 °C. Most of the processes that grew the metal burn the ligands of Ru, Rh or Ir, and none confirms the model's growth from a chloride, or of a silicide or an aluminide. The model also missed our pass mark on published processes for Co, Cu, Ni, Pt, W and four nitrides, with no silicide or aluminide among them. They were listed beforehand, but the model was then changed after runs on closely related cycles, and a few weren't calculated. In rev-vdW-DF2 it grew the metal in 13 of 15 that did (7 if every adsorbate crowds every other, and 4 in RPBE), though two of those were only a Cu precursor's own decomposition. The count stayed at 13 until more of nitrogen's steps were added, which made it 14, but that came after these results had been seen, so the gain is no test. It grew the metal in just 2 of 12 more that had been set aside as poorer tests. It grew a conducting nitride in 2 of 10 that did, and only from 450 °C. Of 28 that gave an oxide, another nitride or nothing, it wrongly grew the conductor in 11 (4 with that crowding), and nothing in 14. With O₂ or O₃ as the only co-reactant, all 12 processes of Co, Cu, Ni and W really gave oxides, but it gave the metal in 7. It was off by a mean 122 K (23% of the absolute temperature; +89 K with its sign) in 11 lowest reported temperatures of growth, most of all on the nitrides, against 79 K for guessing their median. In 11 temperatures of decomposition, many only bounds and none on Cu or Ni, it was off by 264 K (51%; +264 K), or 135 K (26%; +84 K) with graphite, against 66 K. Those figures count as 650 °C the 2 that didn't grow below that, and the 7 that didn't decompose (1 with graphite)."], "members": [{"member": "Al₃Ti(110)", "note": "The precursor's carbon has no sink in the model's main runs, so any that stays shuts the face, and limits the growth by assumption. A lack of deposition by the precursor alone, or a window's upper end, is therefore no sign that it's stable. In the other limit, if its carbon can also become graphite with no barrier, which may be too easy, the precursor alone still stops up to 650 °C in rev-vdW-DF2. Other residues, or fragments that don't reach bare C, can still shut the face, so that is no sign of stability either. Near or below the simulated amounts of C*, DFT's layers rebuild the face or react, so their saturation is unsure, and a real face may go on reacting.", "rev-vdW-DF2": 0.0, "r²SCAN+rVV10": 0.0, "optB88-vdW": 0.0, "RPBE": 0.0}, {"member": "γ-TiAl(110)", "note": "The precursor's carbon has no sink in the model's main runs, so any that stays shuts the face, and limits the growth by assumption. A lack of deposition by the precursor alone, or a window's upper end, is therefore no sign that it's stable. In the other limit, if its carbon can also become graphite with no barrier, which may be too easy, the precursor alone still stops up to 650 °C in rev-vdW-DF2. Other residues, or fragments that don't reach bare C, can still shut the face, so that is no sign of stability either. Near or below the simulated amounts of C*, DFT's layers rebuild the face or react, so their saturation is unsure, and a real face may go on reacting.", "rev-vdW-DF2": 0.0, "r²SCAN+rVV10": 0.0, "optB88-vdW": 0.0, "RPBE": 0.0}], "agreement": {"margin": 25.0, "all methods but RPBE": {"on_each_member's_sign": {"agree": 0, "disagree": 0, "too_close_to_tell": 2}, "on_each_pair's_order": {"agree": 0, "disagree": 0, "too_close_to_tell": 1}}, "all methods": {"on_each_member's_sign": {"agree": 0, "disagree": 0, "too_close_to_tell": 2}, "on_each_pair's_order": {"agree": 0, "disagree": 0, "too_close_to_tell": 1}}, "r²SCAN+rVV10 against rev-vdW-DF2": {"on_each_member's_sign": {"agree": 0, "disagree": 0, "too_close_to_tell": 2}, "on_each_pair's_order": {"agree": 0, "disagree": 0, "too_close_to_tell": 1}, "mean_difference": 0.0, "mean_absolute_difference_as_percent_of_the_mean_size": null, "mean_absolute_difference_in_changes_between_members_as_percent_of_their_mean_size": null}, "optB88-vdW against rev-vdW-DF2": {"on_each_member's_sign": {"agree": 0, "disagree": 0, "too_close_to_tell": 2}, "on_each_pair's_order": {"agree": 0, "disagree": 0, "too_close_to_tell": 1}, "mean_difference": 0.0, "mean_absolute_difference_as_percent_of_the_mean_size": null, "mean_absolute_difference_in_changes_between_members_as_percent_of_their_mean_size": null}, "RPBE against rev-vdW-DF2": {"on_each_member's_sign": {"agree": 0, "disagree": 0, "too_close_to_tell": 2}, "on_each_pair's_order": {"agree": 0, "disagree": 0, "too_close_to_tell": 1}, "mean_difference": 0.0, "mean_absolute_difference_as_percent_of_the_mean_size": null, "mean_absolute_difference_in_changes_between_members_as_percent_of_their_mean_size": null}}}]}